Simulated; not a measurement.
{"formula": "Sr2V2O7", "space_group": "Cmc2_1", "property": "effective masses", "method": {"name": "r²SCAN without spin–orbit coupling or phonons, as the bare bands' conductivity masses, averaged over each edge's carriers at 300 K", "program": "The DFT code and BoltzTraP2 26.3.1"}, "notes": ["A carrier's mass is the harmonic mean over directions.", "The distance to the next band is the least at one k-point, among the states within 0.1 eV of the edge.", "Values are capped at 50 mₑ. A heavier mass is only rough, and the interpolation's noise can make it far too light.", "Coordinates of k are in the reciprocal axes of the conventional cell.", "The remaining notes are on the crystal's structure and ground state.", "The gap in r²SCAN is typically 20 to 30% too narrow, by our tests."], "caution": "Some of these results are doubtful; see the notes after them.", "values": {"electron_mass_mₑ": 4.5, "electron_masses_by_direction_mₑ": {"along a": 1.6, "along c": 27, "along b": "over 50"}, "electron_density_of_states_mass_mₑ": 7.0, "effective_density_of_conduction_states_at_300_K_per_cm3": 4.6e+20, "conduction_bottom_at": "zone-boundary point k = (0, 1, 0)", "distance_to_the_next_conduction_band_eV": 0.0, "hole_mass_mₑ": 2.8, "hole_masses_by_direction_mₑ": {"along a": 0.97, "along c": 25, "along b": "over 50"}, "hole_density_of_states_mass_mₑ": 8.1, "effective_density_of_valence_states_at_300_K_per_cm3": 5.8e+20, "valence_top_at": "zone-boundary point k = (0.5, 0.5, 0)", "distance_to_the_next_valence_band_eV": 0.0}, "structure": {"cell": {"a": 3.704, "b": 25.647, "c": 5.846}, "sites": [["Sr", "4a", 0, 0.0489, 0], ["Sr", "4a", 0, 0.1983, 0.3707], ["V", "4a", 0, 0.334, 0.4077], ["V", "4a", 0, 0.4333, 0.0029], ["O", "4a", 0, 0.0556, 0.5521], ["O", "4a", 0, 0.1532, 0.9677], ["O", "4a", 0, 0.2843, 0.6091], ["O", "4a", 0, 0.3005, 0.1673], ["O", "4a", 0, 0.3826, 0.8276], ["O", "4a", 0, 0.4047, 0.3032], ["O", "4a", 0, 0.4863, 0.811]], "relaxed_in": "r²SCAN", "starting_structure": "a guess, made by putting other elements into another crystal's structure, and relaxing or resizing it with learned potentials"}, "ground_state": {"method": "r²SCAN", "program": "dft", "energy_above_hull_meV_per_atom": 92, "magnetic_order": "none"}, "notes_on_the_results": {"notes": ["Electrons, whose edge lies at the zone-boundary point k = (0, 1, 0): 1.60 mₑ along a, 27.4 along c and 350 along b, with a harmonic mean of 4.52. Their density-of-states mass, with all bands and valleys, is 6.97 mₑ. At the edge's own wavevector, the next band lies 0.05 eV higher. Among the states within 0.1 eV of the edge, that vertical distance falls to zero.", "Holes, whose edge lies at the zone-boundary point k = (0.5, 0.5, 0): 0.97 mₑ along a, 25.0 along c and 1100 along b, with a harmonic mean of 2.80. Their density-of-states mass, with all bands and valleys, is 8.12 mₑ. Two bands meet at the edge, to within 5 meV.", "HSE06 puts the conduction bottom at Γ, so the electrons' masses may differ from these.", "The gap of these bands, 1.68 eV, is well under HSE06's with spin–orbit coupling, 2.81, so their edges may be other states than the real ones, or have other shapes.", "The remaining notes are on the crystal's structure and ground state.", "The crystal lies 92 meV per atom above another structure of this formula, in space group P4_1."], "on_the_method": {"known_error": "We have no test on bands as narrow as its electrons', whose masses depend strongly on the functional, and whose real carriers often hop as small polarons."}}, "run_times": {"this_property": ["r²SCAN single point with band energies, 4 runs (22 atoms, 48 k-points): from 16 s (bands at 62 k-points) to 38 s (bands at 320 k-points) on 16 vCPUs (AMD EPYC), summing to 1.8 min.", "r²SCAN single point with band energies (22 atoms, 48 k-points, bands at 1 k-point): 18 s on 4 vCPUs (AMD EPYC).", "BoltzTraP2, band interpolation and Boltzmann transport (22 atoms, 6 bands, 219 irreducible k-points): 3 s on 4 vCPUs (Intel Xeon).", "Together these used 30 vCPU-minutes."]}}